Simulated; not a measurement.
{"series": "Ordered monolayers: R = 11-aminoundecyl; bare monoclinic WO₃(001); 1.84 molecules per nm²", "what_changes": "the head", "about": "These values are gathered from the members' own records, and the series may have further members that aren't given here. A pair of members is compared in the methods that have both. The methods disagree on it if two put it in opposite orders, each by more than any stated margin, and it's otherwise too close to tell if one is within that margin. Signs are counted likewise. A percentage is null where the mean size is within the margin. Agreement between methods doesn't show that they're right.", "quantities": [{"quantity": "the energy of the equation, per molecule, in eV", "methods_and_checks": ["Plane-wave PAW DFT in VASP 6.6.1, at 0 K with no vibrations. rev-vdW-DF2 relaxed the structures, and r²SCAN+rVV10, optB88-vdW and BEEF-vdW are single points on those. These calculations missed our marks against measured monolayers, as their changes of work function are off by 69 to 87%, mostly too negative, and their energies are unchecked. A second, harder search of 55 random layers found a packing over 0.1 eV lower for 3 of them, by up to 0.3 eV (16%). It moved their changes of work function, which depend strongly on the packing, by about 0.14 eV (12%) on average, and by up to 1.6 eV."], "members": [{"member": "R–COOH → RCOO* + H*", "note": "Protons moved as it relaxed. In each cell the molecules have given none to the face, where by the equation they give 1. The values are of the relaxed structure.", "rev-vdW-DF2": -2.12, "r²SCAN+rVV10": -2.25, "optB88-vdW": -2.6, "BEEF-vdW": -1.58}, {"member": "R–PO(OH)₂ → RPO₃H* + H*", "note": "Protons moved as it relaxed. In each cell the molecules have given none to the face, where by the equation they give 1. The values are of the relaxed structure.", "rev-vdW-DF2": -2.81, "r²SCAN+rVV10": -2.96, "optB88-vdW": -3.31, "BEEF-vdW": -2.24}, {"member": "R–SH → RS* + H*", "note": "Protons moved as it relaxed. In each cell the molecules have given none to the face, where by the equation they give 1. The values are of the relaxed structure.", "rev-vdW-DF2": -1.79, "r²SCAN+rVV10": -1.89, "optB88-vdW": -2.24, "BEEF-vdW": -1.27}], "agreement": {"margin": 0.1, "all methods": {"on_each_member's_sign": {"agree": 3, "disagree": 0}, "on_each_pair's_order": {"agree": 3, "disagree": 0}}, "r²SCAN+rVV10 against rev-vdW-DF2": {"on_each_member's_sign": {"agree": 3, "disagree": 0}, "on_each_pair's_order": {"agree": 3, "disagree": 0}, "mean_difference": -0.127, "mean_absolute_difference_as_percent_of_the_mean_size": 5.7, "mean_absolute_difference_in_changes_between_members_as_percent_of_their_mean_size": 4.9}, "optB88-vdW against rev-vdW-DF2": {"on_each_member's_sign": {"agree": 3, "disagree": 0}, "on_each_pair's_order": {"agree": 3, "disagree": 0}, "mean_difference": -0.477, "mean_absolute_difference_as_percent_of_the_mean_size": 21.3, "mean_absolute_difference_in_changes_between_members_as_percent_of_their_mean_size": 4.9}, "BEEF-vdW against rev-vdW-DF2": {"on_each_member's_sign": {"agree": 3, "disagree": 0}, "on_each_pair's_order": {"agree": 3, "disagree": 0}, "mean_difference": 0.543, "mean_absolute_difference_as_percent_of_the_mean_size": 24.3, "mean_absolute_difference_in_changes_between_members_as_percent_of_their_mean_size": 4.9}}}, {"quantity": "the change of work function, in eV", "methods_and_checks": ["Plane-wave PAW DFT in VASP 6.6.1, at 0 K with no vibrations. rev-vdW-DF2 relaxed the structures, and r²SCAN+rVV10, optB88-vdW and BEEF-vdW are single points on those. These calculations missed our marks against measured monolayers, as their changes of work function are off by 69 to 87%, mostly too negative, and their energies are unchecked. A second, harder search of 55 random layers found a packing over 0.1 eV lower for 3 of them, by up to 0.3 eV (16%). It moved their changes of work function, which depend strongly on the packing, by about 0.14 eV (12%) on average, and by up to 1.6 eV."], "members": [{"member": "R–COOH → RCOO* + H*", "note": "Protons moved as it relaxed. In each cell the molecules have given none to the face, where by the equation they give 1. The values are of the relaxed structure.", "rev-vdW-DF2": -0.92, "r²SCAN+rVV10": -0.94, "optB88-vdW": -0.92, "BEEF-vdW": -0.92}, {"member": "R–PO(OH)₂ → RPO₃H* + H*", "note": "Protons moved as it relaxed. In each cell the molecules have given none to the face, where by the equation they give 1. The values are of the relaxed structure.", "rev-vdW-DF2": -1.11, "r²SCAN+rVV10": -1.13, "optB88-vdW": -1.12, "BEEF-vdW": -1.12}, {"member": "R–SH → RS* + H*", "note": "Protons moved as it relaxed. In each cell the molecules have given none to the face, where by the equation they give 1. The values are of the relaxed structure.", "rev-vdW-DF2": -1.62, "r²SCAN+rVV10": -1.63, "optB88-vdW": -1.62, "BEEF-vdW": -1.59}], "agreement": {"margin": 0.3, "all methods": {"on_each_member's_sign": {"agree": 3, "disagree": 0}, "on_each_pair's_order": {"agree": 2, "disagree": 0, "too_close_to_tell": 1}}, "r²SCAN+rVV10 against rev-vdW-DF2": {"on_each_member's_sign": {"agree": 3, "disagree": 0}, "on_each_pair's_order": {"agree": 2, "disagree": 0, "too_close_to_tell": 1}, "mean_difference": -0.0167, "mean_absolute_difference_as_percent_of_the_mean_size": 1.4, "mean_absolute_difference_in_changes_between_members_as_percent_of_their_mean_size": 1.4}, "optB88-vdW against rev-vdW-DF2": {"on_each_member's_sign": {"agree": 3, "disagree": 0}, "on_each_pair's_order": {"agree": 2, "disagree": 0, "too_close_to_tell": 1}, "mean_difference": -0.00333, "mean_absolute_difference_as_percent_of_the_mean_size": 0.3, "mean_absolute_difference_in_changes_between_members_as_percent_of_their_mean_size": 1.4}, "BEEF-vdW against rev-vdW-DF2": {"on_each_member's_sign": {"agree": 3, "disagree": 0}, "on_each_pair's_order": {"agree": 2, "disagree": 0, "too_close_to_tell": 1}, "mean_difference": 0.00667, "mean_absolute_difference_as_percent_of_the_mean_size": 1.1, "mean_absolute_difference_in_changes_between_members_as_percent_of_their_mean_size": 5.7}}}]}